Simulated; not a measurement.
{"series": "Pairs of Cl on a site of O with a defect on a site of Zr in monoclinic ZrO2, at the charge 0", "what_changes": "the partner", "about": "These values are gathered from the members' own records, and the series may have further members that aren't given here. A pair of members is compared in the methods that have both. The methods disagree on it if two put it in opposite orders, each by more than any stated margin, and it's otherwise too close to tell if one is within that margin. Signs are counted likewise. A percentage is null where the mean size is within the margin. Agreement between methods doesn't show that they're right.", "quantities": [{"quantity": "the relaxation volume, in Å³", "methods_and_checks": ["Plane-wave PAW DFT, from supercells' stresses, with each method on its own lattice. Against measurements, and as a share of their mean size, HSE06 missed the volumes of 12 dopants in Si, Ge, GaAs and diamond by 20% on average, the pressure shifts of 16 levels in Si, Ge, GaAs and InP by 19%, and the traceless dipoles of 6 defects in Si and diamond by 26%, with every clear sign right. Most of those levels' shifts are largely the band's own. No other host was checked, and so no oxide or nitride."], "members": [{"member": "Al on a site of Zr", "HSE06": 4.9, "DD-r²SCAN": 5.6, "r²SCAN": 5.8, "HSEsol": 4.8}, {"member": "Ga on a site of Zr", "HSE06": 6.6, "DD-r²SCAN": 6.4, "r²SCAN": 6.7}, {"member": "La on a site of Zr", "HSE06": 16.2, "DD-r²SCAN": 13.9, "r²SCAN": 14.4}, {"member": "Nb on a site of Zr", "HSE06": 3.4, "DD-r²SCAN": 1.5, "r²SCAN": 1.9}, {"member": "Sc on a site of Zr", "HSE06": 6.0, "DD-r²SCAN": 3.5, "r²SCAN": 3.7}, {"member": "Ta on a site of Zr", "HSE06": 3.5, "DD-r²SCAN": 1.7, "r²SCAN": 2.1}, {"member": "Y on a site of Zr", "HSE06": 9.7, "DD-r²SCAN": 7.4, "r²SCAN": 7.8}], "agreement": {"margin": 0.7, "all methods": {"on_each_member's_sign": {"agree": 7, "disagree": 0}, "on_each_pair's_order": {"agree": 18, "disagree": 1, "too_close_to_tell": 2}}, "DD-r²SCAN against HSE06": {"on_each_member's_sign": {"agree": 7, "disagree": 0}, "on_each_pair's_order": {"agree": 18, "disagree": 1, "too_close_to_tell": 2}, "mean_difference": -1.47, "mean_absolute_difference_as_percent_of_the_mean_size": 23.3, "mean_absolute_difference_in_changes_between_members_as_percent_of_their_mean_size": 27.2}, "r²SCAN against HSE06": {"on_each_member's_sign": {"agree": 7, "disagree": 0}, "on_each_pair's_order": {"agree": 18, "disagree": 1, "too_close_to_tell": 2}, "mean_difference": -1.13, "mean_absolute_difference_as_percent_of_the_mean_size": 19.7, "mean_absolute_difference_in_changes_between_members_as_percent_of_their_mean_size": 26.7}}}]}